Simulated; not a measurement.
{"series": "On fluorinated β-Ga₂O₃(010), with 11.6 F per nm², one Ga atom takes one N₂H₄ after another", "what_changes": "their number", "about": "These values are gathered from the members' own records, and the series may have further members that aren't given here. A pair of members is compared in the methods that have both. The methods disagree on it if two put it in opposite orders, each by more than any stated margin, and it's otherwise too close to tell if one is within that margin. Signs are counted likewise. A percentage is null where the mean size is within the margin. Agreement between methods doesn't show that they're right.", "quantities": [{"quantity": "the energy to take up the last ligand, in eV", "methods_and_checks": ["A model of a step in thermal atomic layer etching. Materials and reagents are varied systematically, so this pair needn't be a known or workable etch. Each value is the energy of its equation's right side less the left, so a large positive one is a very unfavourable step. What isn't in square brackets is a gas. Each gas is the one written molecule, though some would condense or form dimers, as those of Al and Ga do strongly. Plane-wave PAW DFT, with no zero-point terms. Learned potentials proposed the structures, r²SCAN+rVV10 converged them, and any other method is a single point on those. RPBE has no dispersion term, so can put a state that dispersion binds, as it does a large adsorbed molecule, far too high. This sort of step hasn't been checked against measurements on surfaces. With two or more ligands on the atom, one search alone can miss a far lower form. "], "members": [{"member": "1", "note": "[surface] + N₂H₄ → [Ga with 1 N₂H₄]. The whole face can rebuild to a lower form.", "r²SCAN+rVV10": -2.32, "HSE06-D3(BJ)": -2.19, "rev-vdW-DF2": -2.07, "RPBE": -1.38, "ωB97M-V": -2.19}, {"member": "2", "note": "[Ga with 1 N₂H₄] + N₂H₄ → [Ga with 2 N₂H₄]. With 2 N₂H₄, 1 of the surface's own F has gone to a new site, and that state's energy includes this, on which the methods can differ much. By a learned potential, the surface with 2 N₂H₄ on its Ga atom is metastable by about 0.7 eV. The whole face can rebuild to a lower form.", "r²SCAN+rVV10": -1.35, "HSE06-D3(BJ)": -1.19, "rev-vdW-DF2": -1.08, "RPBE": -0.06, "ωB97M-V": -1.23}], "agreement": {"margin": 0.03, "all methods but RPBE": {"on_each_member's_sign": {"agree": 2, "disagree": 0}, "on_each_pair's_order": {"agree": 1, "disagree": 0}}, "all methods": {"on_each_member's_sign": {"agree": 2, "disagree": 0}, "on_each_pair's_order": {"agree": 1, "disagree": 0}}, "HSE06-D3(BJ) against r²SCAN+rVV10": {"on_each_member's_sign": {"agree": 2, "disagree": 0}, "on_each_pair's_order": {"agree": 1, "disagree": 0}, "mean_difference": 0.145, "mean_absolute_difference_as_percent_of_the_mean_size": 7.9, "mean_absolute_difference_in_changes_between_members_as_percent_of_their_mean_size": 3.1}, "rev-vdW-DF2 against r²SCAN+rVV10": {"on_each_member's_sign": {"agree": 2, "disagree": 0}, "on_each_pair's_order": {"agree": 1, "disagree": 0}, "mean_difference": 0.26, "mean_absolute_difference_as_percent_of_the_mean_size": 14.2, "mean_absolute_difference_in_changes_between_members_as_percent_of_their_mean_size": 2.1}, "ωB97M-V against r²SCAN+rVV10": {"on_each_member's_sign": {"agree": 2, "disagree": 0}, "on_each_pair's_order": {"agree": 1, "disagree": 0}, "mean_difference": 0.125, "mean_absolute_difference_as_percent_of_the_mean_size": 6.8, "mean_absolute_difference_in_changes_between_members_as_percent_of_their_mean_size": 1.0}, "RPBE against r²SCAN+rVV10": {"on_each_member's_sign": {"agree": 2, "disagree": 0}, "on_each_pair's_order": {"agree": 1, "disagree": 0}, "mean_difference": 1.11, "mean_absolute_difference_as_percent_of_the_mean_size": 60.8, "mean_absolute_difference_in_changes_between_members_as_percent_of_their_mean_size": 36.1}}}, {"quantity": "the energy for the atom to leave with its ligands, in eV", "methods_and_checks": ["A model of a step in thermal atomic layer etching. Materials and reagents are varied systematically, so this pair needn't be a known or workable etch. Each value is the energy of its equation's right side less the left, so a large positive one is a very unfavourable step. What isn't in square brackets is a gas. Each gas is the one written molecule, though some would condense or form dimers, as those of Al and Ga do strongly. Plane-wave PAW DFT, with no zero-point terms. Learned potentials proposed the structures, r²SCAN+rVV10 converged them, and any other method is a single point on those. RPBE has no dispersion term, so can put a state that dispersion binds, as it does a large adsorbed molecule, far too high. This sort of step hasn't been checked against measurements on surfaces. With two or more ligands on the atom, one search alone can miss a far lower form. "], "members": [{"member": "1", "note": "[Ga with 1 N₂H₄] → [vacancy] + GaF₃(N₂H₄). In r²SCAN+rVV10 the vacancy can heal by 1.2 eV. The whole face can rebuild to a lower form.", "r²SCAN+rVV10": 5.49, "HSE06-D3(BJ)": 4.85, "rev-vdW-DF2": 4.46, "RPBE": 2.3, "ωB97M-V": 5.39}, {"member": "2", "note": "[Ga with 2 N₂H₄] → [vacancy] + GaF₃(N₂H₄)₂. With 2 N₂H₄, 1 of the surface's own F has gone to a new site, and that state's energy includes this, on which the methods can differ much. By a learned potential, the surface with 2 N₂H₄ on its Ga atom is metastable by about 0.7 eV. In r²SCAN+rVV10 the vacancy can heal by 1.2 eV. The whole face can rebuild to a lower form.", "r²SCAN+rVV10": 5.69, "HSE06-D3(BJ)": 5.09, "rev-vdW-DF2": 4.58, "RPBE": 1.73, "ωB97M-V": 5.6}], "agreement": {"margin": 0.03, "all methods but RPBE": {"on_each_member's_sign": {"agree": 2, "disagree": 0}, "on_each_pair's_order": {"agree": 1, "disagree": 0}}, "all methods": {"on_each_member's_sign": {"agree": 2, "disagree": 0}, "on_each_pair's_order": {"agree": 0, "disagree": 1}}, "HSE06-D3(BJ) against r²SCAN+rVV10": {"on_each_member's_sign": {"agree": 2, "disagree": 0}, "on_each_pair's_order": {"agree": 1, "disagree": 0}, "mean_difference": -0.62, "mean_absolute_difference_as_percent_of_the_mean_size": 11.1, "mean_absolute_difference_in_changes_between_members_as_percent_of_their_mean_size": 20.0}, "rev-vdW-DF2 against r²SCAN+rVV10": {"on_each_member's_sign": {"agree": 2, "disagree": 0}, "on_each_pair's_order": {"agree": 1, "disagree": 0}, "mean_difference": -1.07, "mean_absolute_difference_as_percent_of_the_mean_size": 19.1, "mean_absolute_difference_in_changes_between_members_as_percent_of_their_mean_size": 40.0}, "ωB97M-V against r²SCAN+rVV10": {"on_each_member's_sign": {"agree": 2, "disagree": 0}, "on_each_pair's_order": {"agree": 1, "disagree": 0}, "mean_difference": -0.095, "mean_absolute_difference_as_percent_of_the_mean_size": 1.7, "mean_absolute_difference_in_changes_between_members_as_percent_of_their_mean_size": 5.0}, "RPBE against r²SCAN+rVV10": {"on_each_member's_sign": {"agree": 2, "disagree": 0}, "on_each_pair's_order": {"agree": 0, "disagree": 1}, "mean_difference": -3.58, "mean_absolute_difference_as_percent_of_the_mean_size": 64.0, "mean_absolute_difference_in_changes_between_members_as_percent_of_their_mean_size": 385.0}}}, {"quantity": "the energy of the whole removal from this site, in eV", "methods_and_checks": ["A model of a step in thermal atomic layer etching. Materials and reagents are varied systematically, so this pair needn't be a known or workable etch. Each value is the energy of its equation's right side less the left, so a large positive one is a very unfavourable step. What isn't in square brackets is a gas. Each gas is the one written molecule, though some would condense or form dimers, as those of Al and Ga do strongly. Plane-wave PAW DFT, with no zero-point terms. Learned potentials proposed the structures, r²SCAN+rVV10 converged them, and any other method is a single point on those. RPBE has no dispersion term, so can put a state that dispersion binds, as it does a large adsorbed molecule, far too high. This sort of step hasn't been checked against measurements on surfaces. With two or more ligands on the atom, one search alone can miss a far lower form. "], "members": [{"member": "1", "note": "[surface] + N₂H₄ → [vacancy] + GaF₃(N₂H₄). In r²SCAN+rVV10 the vacancy can heal by 1.2 eV. The whole face can rebuild to a lower form.", "r²SCAN+rVV10": 3.18, "HSE06-D3(BJ)": 2.67, "rev-vdW-DF2": 2.39, "RPBE": 0.92, "ωB97M-V": 3.2}, {"member": "2", "note": "[surface] + 2 N₂H₄ → [vacancy] + GaF₃(N₂H₄)₂. In r²SCAN+rVV10 the vacancy can heal by 1.2 eV. The whole face can rebuild to a lower form.", "r²SCAN+rVV10": 2.02, "HSE06-D3(BJ)": 1.71, "rev-vdW-DF2": 1.42, "RPBE": 0.29, "ωB97M-V": 2.17}], "agreement": {"margin": 0.03, "all methods but RPBE": {"on_each_member's_sign": {"agree": 2, "disagree": 0}, "on_each_pair's_order": {"agree": 1, "disagree": 0}}, "all methods": {"on_each_member's_sign": {"agree": 2, "disagree": 0}, "on_each_pair's_order": {"agree": 1, "disagree": 0}}, "HSE06-D3(BJ) against r²SCAN+rVV10": {"on_each_member's_sign": {"agree": 2, "disagree": 0}, "on_each_pair's_order": {"agree": 1, "disagree": 0}, "mean_difference": -0.41, "mean_absolute_difference_as_percent_of_the_mean_size": 15.8, "mean_absolute_difference_in_changes_between_members_as_percent_of_their_mean_size": 17.2}, "rev-vdW-DF2 against r²SCAN+rVV10": {"on_each_member's_sign": {"agree": 2, "disagree": 0}, "on_each_pair's_order": {"agree": 1, "disagree": 0}, "mean_difference": -0.695, "mean_absolute_difference_as_percent_of_the_mean_size": 26.7, "mean_absolute_difference_in_changes_between_members_as_percent_of_their_mean_size": 16.4}, "ωB97M-V against r²SCAN+rVV10": {"on_each_member's_sign": {"agree": 2, "disagree": 0}, "on_each_pair's_order": {"agree": 1, "disagree": 0}, "mean_difference": 0.085, "mean_absolute_difference_as_percent_of_the_mean_size": 3.3, "mean_absolute_difference_in_changes_between_members_as_percent_of_their_mean_size": 11.2}, "RPBE against r²SCAN+rVV10": {"on_each_member's_sign": {"agree": 2, "disagree": 0}, "on_each_pair's_order": {"agree": 1, "disagree": 0}, "mean_difference": -2.0, "mean_absolute_difference_as_percent_of_the_mean_size": 76.7, "mean_absolute_difference_in_changes_between_members_as_percent_of_their_mean_size": 45.7}}}]}